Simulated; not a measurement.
{"series": "Adsorption of ZnEt2 on monoclinic ZrO₂(-111)", "what_changes": "how the surface is ended", "about": "These values are gathered from the members' own records, and the series may have further members that aren't given here. A pair of members is compared in the methods that have both. The methods disagree on it if two put it in opposite orders, each by more than any stated margin, and it's otherwise too close to tell if one is within that margin. Signs are counted likewise. A percentage is null where the mean size is within the margin. Agreement between methods doesn't show that they're right.", "quantities": [{"quantity": "adsorption energy, in eV", "methods_and_checks": ["Plane-wave PAW DFT, with one adsorbate in a periodic slab's cell. A learned potential proposed the poses, r²SCAN+rVV10 relaxed the best, and the other functionals took its lowest structure, which they relaxed again on metals and left as it was elsewhere, so another form may be lower in them. Each value is for the lowest structure found in which the adsorbate stays whole, counted from the clean slab and the free adsorbate, and is negative for binding. A member that reacted in every start, or in effect in its lowest structure, is missing. Reactions weren't searched for and no barrier was calculated, so a member with no remark on a lower product may be only metastable too. Members can also differ in their cell, as each one's coverage shows, and unlike surfaces in their slab's thickness and in how fully they're ended."], "members": [{"member": "bare monoclinic ZrO₂(-111)", "note": "0.8 per nm²; Zn bonded to the surface's O at 2.09 Å; its class is unchecked against measurements", "r²SCAN+rVV10": -1.59, "rev-vdW-DF2": -1.09, "RPBE-D3": -0.97, "HSE06-D3": -1.67, "ωB97M-V": -1.62}, {"member": "fluorinated monoclinic ZrO₂(-111), with 18.0 F per nm²", "note": "0.8 per nm²; H bonded to the surface's Zr at 2.33 Å, with 1 Zr–F bond of the slab opened; counted from a metastable form of the clean slab; its class is unchecked against measurements", "r²SCAN+rVV10": -0.65, "rev-vdW-DF2": -0.46, "RPBE-D3": -0.52, "HSE06-D3": -0.77, "ωB97M-V": -0.64}, {"member": "hydroxylated monoclinic ZrO₂(-111), with 4.5 bridging OH per nm²", "note": "0.8 per nm²; Zn bonded to the surface's O at 2.07 Å, with 1 Zr–O bond of the slab opened; its class is unchecked against measurements", "r²SCAN+rVV10": -1.54, "rev-vdW-DF2": -1.06, "RPBE-D3": -1.0, "HSE06-D3": -1.72, "ωB97M-V": -1.56}, {"member": "hydroxylated monoclinic ZrO₂(-111), with 2.3 terminal OH, 2.3 bridging OH and 2.3 H₂O per nm²", "note": "0.8 per nm²; C bonded to the surface's Zr at 2.72 Å; its class is unchecked against measurements", "r²SCAN+rVV10": -1.09, "rev-vdW-DF2": -0.57, "RPBE-D3": -0.55, "HSE06-D3": -1.08, "ωB97M-V": -1.07}], "agreement": {"margin": 0.05, "all methods": {"on_each_member's_sign": {"agree": 4, "disagree": 0}, "on_each_pair's_order": {"agree": 4, "disagree": 0, "too_close_to_tell": 2}}, "rev-vdW-DF2 against r²SCAN+rVV10": {"on_each_member's_sign": {"agree": 4, "disagree": 0}, "on_each_pair's_order": {"agree": 5, "disagree": 0, "too_close_to_tell": 1}, "mean_difference": 0.423, "mean_absolute_difference_as_percent_of_the_mean_size": 34.7, "mean_absolute_difference_in_changes_between_members_as_percent_of_their_mean_size": 30.9}, "RPBE-D3 against r²SCAN+rVV10": {"on_each_member's_sign": {"agree": 4, "disagree": 0}, "on_each_pair's_order": {"agree": 4, "disagree": 0, "too_close_to_tell": 2}, "mean_difference": 0.458, "mean_absolute_difference_as_percent_of_the_mean_size": 37.6, "mean_absolute_difference_in_changes_between_members_as_percent_of_their_mean_size": 45.0}, "HSE06-D3 against r²SCAN+rVV10": {"on_each_member's_sign": {"agree": 4, "disagree": 0}, "on_each_pair's_order": {"agree": 5, "disagree": 0, "too_close_to_tell": 1}, "mean_difference": -0.0925, "mean_absolute_difference_as_percent_of_the_mean_size": 8.0, "mean_absolute_difference_in_changes_between_members_as_percent_of_their_mean_size": 18.7}, "ωB97M-V against r²SCAN+rVV10": {"on_each_member's_sign": {"agree": 4, "disagree": 0}, "on_each_pair's_order": {"agree": 5, "disagree": 0, "too_close_to_tell": 1}, "mean_difference": -0.005, "mean_absolute_difference_as_percent_of_the_mean_size": 1.6, "mean_absolute_difference_in_changes_between_members_as_percent_of_their_mean_size": 5.5}}}]}